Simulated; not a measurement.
{"formula": "Cs2KLuF6", "space_group": "Fm-3m", "property": "effective masses", "method": {"name": "r²SCAN without spin–orbit coupling or phonons, as the bare bands' conductivity masses, averaged over each edge's carriers at 300 K", "program": "The DFT code and BoltzTraP2 26.3.1", "known_error": "We have no test on bands as narrow as its holes', whose masses depend strongly on the functional, and whose real carriers often hop as small polarons, while in our tests the electrons' masses of 12 semiconductors were 8% off HSE06's."}, "notes": ["The distance to the next band is the least at one k-point, among the states within 0.1 eV of the edge.", "Spin–orbit coupling on its heavy atoms can change the masses markedly.", "r²SCAN puts lutetium's filled 4f level too high, so it may form the valence top here or mix into it, where a real crystal's doesn't.", "Values are capped at 50 mₑ. A heavier mass is only rough, and the interpolation's noise can make it far too light.", "The remaining notes are on the crystal's structure and ground state.", "r²SCAN puts Lu's filled 4f levels above fluorine's 2p band, so a fluoride's gap can be too narrow in r²SCAN. In our tests two Lu fluorides' gaps lay 1.2 to 1.3 eV under those with Y in place of Lu, against 0.2 to 0.3 in HSE06.", "The gap of a halide in r²SCAN is typically 25 to 35% too narrow, by our tests."], "values": {"electron_mass_mₑ": 0.48, "electron_density_of_states_mass_mₑ": 0.47, "effective_density_of_conduction_states_at_300_K_per_cm3": 8.1e+18, "conduction_bottom_at": "Γ", "distance_to_the_next_conduction_band_eV": 1.13, "hole_mass_mₑ": "over 50", "hole_density_of_states_mass_mₑ": "over 50", "valence_top_at": "Γ", "distance_to_the_next_valence_band_eV": 0.0}, "structure": {"cell": {"a": 9.364}, "sites": [["Cs", "8c", 0.25, 0.25, 0.25], ["K", "4a", 0, 0, 0], ["Lu", "4b", 0.5, 0.5, 0.5], ["F", "24e", 0.2728, 0, 0]], "relaxed_in": "r²SCAN", "starting_structure": "a guess, made by putting other elements into another crystal's structure, and relaxing or resizing it with learned potentials"}, "ground_state": {"method": "r²SCAN", "program": "dft", "energy_above_hull_meV_per_atom": 0, "magnetic_order": "none"}, "notes_on_the_results": {"notes": ["Holes, whose edge lies at Γ: 60 mₑ in all directions. Their density-of-states mass, with all bands and valleys, is 53 mₑ. Three bands meet at the edge, to within 5 meV."]}, "run_times": {"this_property": ["r²SCAN single point with band energies, 3 runs (10 atoms, 4×4×4 k-mesh): from 8 s (bands at 20 k-points) to 12 s (bands at 38 k-points) on 4 vCPUs (Intel Xeon), summing to 29 s.", "r²SCAN single point with band energies, 2 runs (10 atoms, 4×4×4 k-mesh, bands at 320 k-points): 16 to 49 s each on 16 vCPUs (Intel Xeon).", "BoltzTraP2, band interpolation and Boltzmann transport (10 atoms, 8 bands, 58 irreducible k-points): 6 s on 4 vCPUs (AMD EPYC).", "Together these used 20 vCPU-minutes."]}}